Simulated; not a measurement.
{"series": "Crystals of I and Nb", "what_changes": "the composition, and with it the structure", "about": "These values are gathered from the members' own records, and the series may have further members that aren't given here. A pair of members is compared in the methods that have both. The methods disagree on it if two put it in opposite orders, each by more than any stated margin, and it's otherwise too close to tell if one is within that margin. Signs are counted likewise. A percentage is null where the mean size is within the margin. Agreement between methods doesn't show that they're right.", "quantities": [{"quantity": "the static energy of formation from the elements, in eV an atom", "methods_and_checks": ["Plane-wave PAW DFT, with no Hubbard U or spin–orbit coupling. rev-vdW-DF2 made the structures, and the other functionals are single points on those. Each energy had a search for lower electronic states, and is extrapolated to no smearing. optB88-vdW is close kin to rev-vdW-DF2, so their agreement shows little, and RPBE has no dispersion, which leaves layered and molecular crystals strained or unbound. I is counted from the free molecule. This sort of solid hasn't been checked against measurements here."], "members": [{"member": "NbI5 in P-1 (2)", "rev-vdW-DF2": -0.771, "r²SCAN+rVV10": -0.861, "optB88-vdW": -0.849, "RPBE": -0.426}, {"member": "NbI4 in Cmc2_1 (36)", "rev-vdW-DF2": -0.795, "r²SCAN+rVV10": -0.896, "optB88-vdW": -0.868, "RPBE": -0.446}, {"member": "NbI3 in P6_3/mcm (193)", "rev-vdW-DF2": -0.739, "r²SCAN+rVV10": -0.888, "optB88-vdW": -0.81, "RPBE": -0.436}, {"member": "Nb3I8 in R-3m (166)", "rev-vdW-DF2": -0.834, "r²SCAN+rVV10": -0.95, "optB88-vdW": -0.894, "RPBE": -0.487}], "agreement": {"margin": 0.01, "all methods": {"on_each_member's_sign": {"agree": 4, "disagree": 0}, "on_each_pair's_order": {"agree": 4, "disagree": 1, "too_close_to_tell": 1}}, "r²SCAN+rVV10 against rev-vdW-DF2": {"on_each_member's_sign": {"agree": 4, "disagree": 0}, "on_each_pair's_order": {"agree": 4, "disagree": 1, "too_close_to_tell": 1}, "mean_difference": -0.114, "mean_absolute_difference_as_percent_of_the_mean_size": 14.5, "mean_absolute_difference_in_changes_between_members_as_percent_of_their_mean_size": 62.1}, "optB88-vdW against rev-vdW-DF2": {"on_each_member's_sign": {"agree": 4, "disagree": 0}, "on_each_pair's_order": {"agree": 6, "disagree": 0}, "mean_difference": -0.0705, "mean_absolute_difference_as_percent_of_the_mean_size": 9.0, "mean_absolute_difference_in_changes_between_members_as_percent_of_their_mean_size": 18.1}, "RPBE against rev-vdW-DF2": {"on_each_member's_sign": {"agree": 4, "disagree": 0}, "on_each_pair's_order": {"agree": 4, "disagree": 0, "too_close_to_tell": 2}, "mean_difference": 0.336, "mean_absolute_difference_as_percent_of_the_mean_size": 42.8, "mean_absolute_difference_in_changes_between_members_as_percent_of_their_mean_size": 45.3}}}]}